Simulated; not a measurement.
{"series": "Thermal ALD on Ti₅Si₃(0001) from TiF4", "what_changes": "the co-reactant", "about": "These values are gathered from the members' own records, and the series may have further members that aren't given here. A pair of members is compared in the methods that have both. The methods disagree on it if two put it in opposite orders, each by more than any stated margin, and it's otherwise too close to tell if one is within that margin. Signs are counted likewise. A percentage is null where the mean size is within the margin. Agreement between methods doesn't show that they're right.", "quantities": [{"quantity": "the lowest temperature at which the film grows, limited or not, in K", "methods_and_checks": ["Our own mean-field simulations of thermal ALD on one face of the film, every 25 °C from 50 to 650 °C, with rate constants from plane-wave DFT: rev-vdW-DF2's structures and vibrations, and each functional's single points. Doses are 10 Pa of the precursor for 2 s and 100 Pa of each co-reactant for 10 s. optB88-vdW is close kin to rev-vdW-DF2, and RPBE has no dispersion, which can give a molecule a false barrier to landing. The model has only the film's own surface and buries free carbon only where a quantity says so, so it can miss the decomposition that ends a real window. It assumes that by-products never return, so that an uphill cycle can run, that a dose of Si or B limits itself, and that just one layer of a compound film can react in a cycle, and mixes freely. It also assumes that H and a co-reactant's own species don't crowd the precursor's, though in DFT's layers they do. Many windows rest on that, so a note gives rev-vdW-DF2's value with shared crowding where it differs. Each cycle has its own list of steps, whose choice can change a carbon-bearing precursor's growth hundreds of times, and decide whether there is any. A full layer can jam, since a step's products need their whole size in it, which can give a false lack of growth. Growth can be very sensitive to those sizes: making one residue 7% smaller cut one cycle's a hundredfold, and giving fragments that differ only in H their own sizes, in place of one, moved some onsets by over 200 K, in several functionals alike. Growth counts as the film's where it's near its composition, the precursor doesn't go on depositing with its residues, and no one foreign solid stays favoured, with over one atom a nm² of its foreign elements on the face, through all the doses (in unlimited growth, the precursor's) of the last cycle, or of most of the last ones where they swing. One usually is after some dose, so a real film may be impure. Growth doesn't count as self-limited where a longer dose of the precursor, or of a co-reactant with Al or Zn, was found to raise the deposit steeply, to several layers. All four functionals put every checked deposition from a halide, a carbonyl or RuO4 too far uphill, by about half of its enthalpy's mean size, so a lack of growth, or etching, may be false even where they agree. This model missed our pass mark against published processes (70% of each outcome right, and temperatures within 50 K, better than guessing their median and 75% in order). So did an earlier version, whose cases guided its changes. It ran at its own doses, on flat faces, and is fitted to no case, but wasn't built blind to any. Growth counted, self-limited or not, at any temperature that the paper tried, unless one foreign solid stayed favoured. The figures are rev-vdW-DF2's. Its new cases are too few for a pass. Of 6 processes that grew the metal, it grew it in 3, but all of those are just old cases with one more dose. In 6 that grew an oxide or a nitride, it grew no metal, but nothing else either. For 7 precursors, its temperatures of decomposition were a mean 219 K from the published ones (42% of the absolute temperature; +162 K with its sign), or 120 K (23%; +40 K) if their carbon can become graphite, against 85 K for guessing their median. Many of the published ones are only upper bounds, and one is disputed. On the old cases, which are no test of the changes, it grew the metal in 19 of the 24 that did (RPBE in 4, and rev-vdW-DF2 in 2 if every adsorbate crowds every other), and wrongly in 3 of the 11 that didn't. It was off by 78 K (16%; +58 K) in 18 lowest reported temperatures of growth, against 47 K for guessing, and by 267 K (50%; +255 K) in 8 of decomposition, or 126 K (24%; +37 K) with graphite, against 86 K. Temperatures outside 50 to 650 °C count as those ends, and without graphite 9 of the 15 precursors didn't decompose below 650 °C. Most of the processes that grew the metal burn the ligands of Ru, Rh or Ir, and none confirms the model's growth from a chloride, or of a silicide or an aluminide. The model also missed our pass mark on published processes for Co, Cu, Ni, Pt, W and four nitrides, with no silicide or aluminide among them. They were listed beforehand, but the model was then changed after runs on closely related cycles, and a few weren't calculated. In rev-vdW-DF2 it grew the metal in 13 of 15 that did (7 if every adsorbate crowds every other, and 4 in RPBE), though two of those were only a Cu precursor's own decomposition. The count stayed at 13 until more of nitrogen's steps were added, which made it 14, but that came after these results had been seen, so the gain is no test. It grew the metal in just 2 of 12 more that had been set aside as poorer tests. It grew a conducting nitride in 2 of 10 that did, and only from 450 °C. Of 28 that gave an oxide, another nitride or nothing, it wrongly grew the conductor in 11 (4 with that crowding), and nothing in 14. With O₂ or O₃ as the only co-reactant, all 12 processes of Co, Cu, Ni and W really gave oxides, but it gave the metal in 7. It was off by a mean 122 K (23% of the absolute temperature; +89 K with its sign) in 11 lowest reported temperatures of growth, most of all on the nitrides, against 79 K for guessing their median. In 11 temperatures of decomposition, many only bounds and none on Cu or Ni, it was off by 264 K (51%; +264 K), or 135 K (26%; +84 K) with graphite, against 66 K. Those figures count as 650 °C the 2 that didn't grow below that, and the 7 that didn't decompose (1 with graphite)."]}, {"quantity": "the width of the film's window of self-limited growth up to 400 °C, in K (25 for each temperature in it)", "methods_and_checks": ["Our own mean-field simulations of thermal ALD on one face of the film, every 25 °C from 50 to 650 °C, with rate constants from plane-wave DFT: rev-vdW-DF2's structures and vibrations, and each functional's single points. Doses are 10 Pa of the precursor for 2 s and 100 Pa of each co-reactant for 10 s. optB88-vdW is close kin to rev-vdW-DF2, and RPBE has no dispersion, which can give a molecule a false barrier to landing. The model has only the film's own surface and buries free carbon only where a quantity says so, so it can miss the decomposition that ends a real window. It assumes that by-products never return, so that an uphill cycle can run, that a dose of Si or B limits itself, and that just one layer of a compound film can react in a cycle, and mixes freely. It also assumes that H and a co-reactant's own species don't crowd the precursor's, though in DFT's layers they do. Many windows rest on that, so a note gives rev-vdW-DF2's value with shared crowding where it differs. Each cycle has its own list of steps, whose choice can change a carbon-bearing precursor's growth hundreds of times, and decide whether there is any. A full layer can jam, since a step's products need their whole size in it, which can give a false lack of growth. Growth can be very sensitive to those sizes: making one residue 7% smaller cut one cycle's a hundredfold, and giving fragments that differ only in H their own sizes, in place of one, moved some onsets by over 200 K, in several functionals alike. Growth counts as the film's where it's near its composition, the precursor doesn't go on depositing with its residues, and no one foreign solid stays favoured, with over one atom a nm² of its foreign elements on the face, through all the doses (in unlimited growth, the precursor's) of the last cycle, or of most of the last ones where they swing. One usually is after some dose, so a real film may be impure. Growth doesn't count as self-limited where a longer dose of the precursor, or of a co-reactant with Al or Zn, was found to raise the deposit steeply, to several layers. All four functionals put every checked deposition from a halide, a carbonyl or RuO4 too far uphill, by about half of its enthalpy's mean size, so a lack of growth, or etching, may be false even where they agree. This model missed our pass mark against published processes (70% of each outcome right, and temperatures within 50 K, better than guessing their median and 75% in order). So did an earlier version, whose cases guided its changes. It ran at its own doses, on flat faces, and is fitted to no case, but wasn't built blind to any. Growth counted, self-limited or not, at any temperature that the paper tried, unless one foreign solid stayed favoured. The figures are rev-vdW-DF2's. Its new cases are too few for a pass. Of 6 processes that grew the metal, it grew it in 3, but all of those are just old cases with one more dose. In 6 that grew an oxide or a nitride, it grew no metal, but nothing else either. For 7 precursors, its temperatures of decomposition were a mean 219 K from the published ones (42% of the absolute temperature; +162 K with its sign), or 120 K (23%; +40 K) if their carbon can become graphite, against 85 K for guessing their median. Many of the published ones are only upper bounds, and one is disputed. On the old cases, which are no test of the changes, it grew the metal in 19 of the 24 that did (RPBE in 4, and rev-vdW-DF2 in 2 if every adsorbate crowds every other), and wrongly in 3 of the 11 that didn't. It was off by 78 K (16%; +58 K) in 18 lowest reported temperatures of growth, against 47 K for guessing, and by 267 K (50%; +255 K) in 8 of decomposition, or 126 K (24%; +37 K) with graphite, against 86 K. Temperatures outside 50 to 650 °C count as those ends, and without graphite 9 of the 15 precursors didn't decompose below 650 °C. Most of the processes that grew the metal burn the ligands of Ru, Rh or Ir, and none confirms the model's growth from a chloride, or of a silicide or an aluminide. The model also missed our pass mark on published processes for Co, Cu, Ni, Pt, W and four nitrides, with no silicide or aluminide among them. They were listed beforehand, but the model was then changed after runs on closely related cycles, and a few weren't calculated. In rev-vdW-DF2 it grew the metal in 13 of 15 that did (7 if every adsorbate crowds every other, and 4 in RPBE), though two of those were only a Cu precursor's own decomposition. The count stayed at 13 until more of nitrogen's steps were added, which made it 14, but that came after these results had been seen, so the gain is no test. It grew the metal in just 2 of 12 more that had been set aside as poorer tests. It grew a conducting nitride in 2 of 10 that did, and only from 450 °C. Of 28 that gave an oxide, another nitride or nothing, it wrongly grew the conductor in 11 (4 with that crowding), and nothing in 14. With O₂ or O₃ as the only co-reactant, all 12 processes of Co, Cu, Ni and W really gave oxides, but it gave the metal in 7. It was off by a mean 122 K (23% of the absolute temperature; +89 K with its sign) in 11 lowest reported temperatures of growth, most of all on the nitrides, against 79 K for guessing their median. In 11 temperatures of decomposition, many only bounds and none on Cu or Ni, it was off by 264 K (51%; +264 K), or 135 K (26%; +84 K) with graphite, against 66 K. Those figures count as 650 °C the 2 that didn't grow below that, and the 7 that didn't decompose (1 with graphite)."], "members": [{"member": "Si2Cl6 and then H2", "note": "TiF3 leaves as fast as its vapour pressure in the model allows at 375 to 475 °C in r²SCAN+rVV10; 325 to 375 °C in optB88-vdW. That rate is an upper bound, and the pressure can be several powers of ten off, so any etching, onset or end of growth there is unsure. In rev-vdW-DF2 at 300 and 350 to 400 °C a dose converts or removes nearly all of the main solid in the one layer within reach, so with a deeper reach it might go on.", "rev-vdW-DF2": 0.0, "optB88-vdW": 0.0, "RPBE": 0.0}, {"member": "Si2H6", "note": "TiF3 leaves as fast as its vapour pressure in the model allows at 375 to 500 °C in r²SCAN+rVV10; 325 to 400 °C in optB88-vdW. That rate is an upper bound, and the pressure can be several powers of ten off, so any etching, onset or end of growth there is unsure. In rev-vdW-DF2 at 375 to 400 °C a dose converts or removes nearly all of the main solid in the one layer within reach, so with a deeper reach it might go on.", "rev-vdW-DF2": 0.0, "optB88-vdW": 0.0, "RPBE": 0.0}, {"member": "Si3H8", "note": "TiF3 leaves as fast as its vapour pressure in the model allows at 375 to 500 °C in r²SCAN+rVV10; 325 to 400 °C in optB88-vdW. That rate is an upper bound, and the pressure can be several powers of ten off, so any etching, onset or end of growth there is unsure. In rev-vdW-DF2 at 375 to 400 °C a dose converts or removes nearly all of the main solid in the one layer within reach, so with a deeper reach it might go on.", "rev-vdW-DF2": 0.0, "optB88-vdW": 0.0, "RPBE": 0.0}, {"member": "SiCl4 and then H2", "note": "TiF3 leaves as fast as its vapour pressure in the model allows at 375 to 475 °C in r²SCAN+rVV10; 325 to 350 °C in optB88-vdW. That rate is an upper bound, and the pressure can be several powers of ten off, so any etching, onset or end of growth there is unsure. In rev-vdW-DF2 at 350 to 400 °C a dose converts or removes nearly all of the main solid in the one layer within reach, so with a deeper reach it might go on.", "rev-vdW-DF2": 0.0, "optB88-vdW": 0.0, "RPBE": 0.0}, {"member": "SiH2Cl2", "note": "TiF3 leaves as fast as its vapour pressure in the model allows at 375 to 475 °C in r²SCAN+rVV10; 325 to 350 °C in optB88-vdW. That rate is an upper bound, and the pressure can be several powers of ten off, so any etching, onset or end of growth there is unsure. At 175 and 250 to 275 °C in RPBE the cycles don't settle, but swing, and their mean is given. Such swings need the model's uniform layer, and may not be real. In rev-vdW-DF2 at 275 to 400 °C a dose converts or removes nearly all of the main solid in the one layer within reach, so with a deeper reach it might go on.", "rev-vdW-DF2": 0.0, "optB88-vdW": 0.0, "RPBE": 0.0}, {"member": "SiH2I2", "note": "TiF3 leaves as fast as its vapour pressure in the model allows at 375 to 500 °C in r²SCAN+rVV10; 325 to 350 °C in optB88-vdW. That rate is an upper bound, and the pressure can be several powers of ten off, so any etching, onset or end of growth there is unsure. Up to 400 °C the film is etched as TiI4 (which is assumed to be as volatile as TiBr4) in only some functionals (225 to 250, 300 and 350 to 400 °C in optB88-vdW; 200 to 325 °C in RPBE), so that may be their error. In rev-vdW-DF2 at 375 to 400 °C a dose converts or removes nearly all of the main solid in the one layer within reach, so with a deeper reach it might go on.", "rev-vdW-DF2": 0.0, "optB88-vdW": 0.0, "RPBE": 0.0}, {"member": "SiH3CH3", "note": "TiF3 leaves as fast as its vapour pressure in the model allows at 375 to 475 °C in r²SCAN+rVV10; 325 to 375 °C in optB88-vdW. That rate is an upper bound, and the pressure can be several powers of ten off, so any etching, onset or end of growth there is unsure. Near or below the simulated amounts of C*, DFT's layers rebuild the face or react, so their saturation is unsure, and a real face may go on reacting.", "rev-vdW-DF2": 0.0, "optB88-vdW": 0.0, "RPBE": 0.0}, {"member": "SiH3Cl", "note": "TiF3 leaves as fast as its vapour pressure in the model allows at 375 to 500 °C in r²SCAN+rVV10; 325 to 400 °C in optB88-vdW. That rate is an upper bound, and the pressure can be several powers of ten off, so any etching, onset or end of growth there is unsure. In rev-vdW-DF2 at 375 to 400 °C a dose converts or removes nearly all of the main solid in the one layer within reach, so with a deeper reach it might go on.", "rev-vdW-DF2": 0.0, "optB88-vdW": 0.0, "RPBE": 0.0}, {"member": "SiH3N(CH3)2", "note": "TiF3 leaves as fast as its vapour pressure in the model allows at 375 to 450 °C in r²SCAN+rVV10; 325 to 375 °C in optB88-vdW. That rate is an upper bound, and the pressure can be several powers of ten off, so any etching, onset or end of growth there is unsure.", "rev-vdW-DF2": 0.0, "optB88-vdW": 0.0, "RPBE": 0.0}, {"member": "SiH4", "note": "With shared crowding, 25 K. TiF3 leaves as fast as its vapour pressure in the model allows at 375 to 500 °C in r²SCAN+rVV10; 325 to 400 °C in optB88-vdW. That rate is an upper bound, and the pressure can be several powers of ten off, so any etching, onset or end of growth there is unsure. Whether the film grows up to 400 °C in rev-vdW-DF2 is reversed if a metal atom can join or leave the film with one halogen, as at a kink. In rev-vdW-DF2 at 375 to 400 °C a dose converts or removes nearly all of the main solid in the one layer within reach, so with a deeper reach it might go on.", "rev-vdW-DF2": 0.0, "optB88-vdW": 0.0}, {"member": "SiH4 and then H2", "note": "With shared crowding, 25 K. TiF3 leaves as fast as its vapour pressure in the model allows at 375 to 500 °C in r²SCAN+rVV10; 325 to 400 °C in optB88-vdW. That rate is an upper bound, and the pressure can be several powers of ten off, so any etching, onset or end of growth there is unsure. Whether the film grows up to 400 °C in rev-vdW-DF2 is reversed if a metal atom can join or leave the film with one halogen, as at a kink. In rev-vdW-DF2 at 375 to 400 °C a dose converts or removes nearly all of the main solid in the one layer within reach, so with a deeper reach it might go on.", "rev-vdW-DF2": 0.0, "optB88-vdW": 0.0}, {"member": "SiHCl3 and then H2", "note": "TiF3 leaves as fast as its vapour pressure in the model allows at 375 to 475 °C in r²SCAN+rVV10; 325 to 350 °C in optB88-vdW. That rate is an upper bound, and the pressure can be several powers of ten off, so any etching, onset or end of growth there is unsure. In rev-vdW-DF2 at 300 to 400 °C a dose converts or removes nearly all of the main solid in the one layer within reach, so with a deeper reach it might go on.", "rev-vdW-DF2": 0.0, "optB88-vdW": 0.0, "RPBE": 0.0}]}]}